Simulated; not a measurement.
{"property": "nucleation of a metal on a surface: a small cluster, flat against heaped", "metal": "Sn", "atoms": 2, "substrate": "β-Si₃N₄(10-10) with 4.5 NH₂ and 4.5 NH per nm²", "series": ["Sn clusters on β-Si₃N₄(10-10) with 4.5 NH₂ and 4.5 NH per nm², by the number of atoms", "Clusters of 2 atoms on β-Si₃N₄(10-10) with 4.5 NH₂ and 4.5 NH per nm², by the metal", "Clusters of 2 Sn atoms, by the substrate"], "slab": "The slab was cut from the bulk crystal, with six planes of Si. Its lowest layers are held at the bulk's places, and their cut bonds are capped with H. Its top was annealed with the learned potential PET-MAD-S 1.6, and r²SCAN+rVV10 then chose among several forms. Its cell has 120 atoms.", "method": "Plane-wave PAW DFT, with a dipole correction, a 2×2 k-mesh and 0.03 eV of Gaussian smearing, from which the energies are extrapolated to none. r²SCAN+rVV10 (cutoff 510 eV) chose the structures. PBEsol (510 eV) and rev-vdW-DF2 (510 eV) relaxed those again wherever they give a value, with no wider search. All are on r²SCAN+rVV10's lattice. HSE06+D3(BJ) (510 eV) gives single points on r²SCAN+rVV10's structures. In the DFT code each final energy had a search for lower electronic states with collinear spins, which doesn't try every magnetic order. There is no spin–orbit, zero-point or thermal term, and no vibrations were calculated. The free atom is in each method's lowest state, which needn't be the real atom's.", "search": "The learned potentials PET-MAD-S v1.6.0 and PET-OMat-S v1.0.0 (with D3) and a third one relaxed 350 random, grown and altered starts, and any that split or came within 4.3 Å of its periodic image was dropped. r²SCAN+rVV10 at 450 eV on a 1×1 k-mesh shifted off Γ began to relax 16 of their low structures, and went on with 8, of which 4 had the full settings. A potential also chose some of the relaxations' steps, but every structure here ends on DFT's own forces (at most 0.06 eV/Å, or 0.08 in the other relaxed methods).", "definitions": "A cluster is heaped if an atom sits on top of others, or stands over 1.2 Å above one and clearly further from the slab, so an upright one counts. Any other is called flat, and can be tilted, puckered or even three-dimensional. Either may be a saddle. One under which a bond of the slab has parted counts apart, as reacted. Reactions, alloying and defects weren't searched for. But for their difference, the energies are of the lower of flat and heaped, and a positive binding is a gain.", "known_errors": "This method missed our own marks against measurements. In r²SCAN+rVV10, dimers' binding on metals had a median error of 47% (0.09 eV; always guessing the measured median gives 34%), too strong in 6 of 14, with the right sign in 10 of 11 changes over 0.1 eV. Lone atoms' binding, nearly all on metals, had a median error of 26% (0.53 eV; always guessing the measured median gives 15%), too strong in 21 of 26, with the right sign in 48 of 62 changes over 0.1 eV. Whether the flat cluster of six is the lower gave the observed wetting in 50 of 59 pairs, and wrongly said 'wets' in 9 and 'does not wet' in 0, while guessing that metals alone are wetted gets 50. No nitride, silica or passivated face was among these. A search of twice the effort from another seed, on 25 random pairs of this sort, ended over 0.1 eV lower for 8 of 129 structures and as much higher for 1 (by at most 1.2 eV, or 11% of that one's binding against free atoms). It found 6 forms that the first hadn't, and missed 3. With a denser mesh (and a metal one layer thicker) or a wider sheet, the binding per atom of 12 clusters of four against free atoms moved by at most 0.09 eV (2%). Heaped less flat moved by at most 0.11 eV (10% of its mean size), but for one case whose new search missed the lowest heap, by 2.0 eV.", "doubts": ["Some of these results are doubtful; see the notes after them."], "energies_eV": {"heaped less flat, for the whole cluster (positive if flat is lower)": {"r²SCAN+rVV10": 0.58, "PBEsol": 0.72, "rev-vdW-DF2": 0.71, "HSE06+D3(BJ)": 0.77}, "binding per atom, against lone adatoms": {"r²SCAN+rVV10": 0.65, "PBEsol": 0.87, "rev-vdW-DF2": 0.77, "HSE06+D3(BJ)": 0.68}, "binding of the last atom, against a lone adatom": {"r²SCAN+rVV10": 1.31, "PBEsol": 1.74, "rev-vdW-DF2": 1.54, "HSE06+D3(BJ)": 1.36}, "binding per atom, against free atoms": {"r²SCAN+rVV10": 2.09, "PBEsol": 2.2, "rev-vdW-DF2": 2.1, "HSE06+D3(BJ)": 2.21}}, "agreement_on_the_sign": {"heaped less flat, for the whole cluster (positive if flat is lower)": "all 4 methods agree", "binding per atom, against lone adatoms": "all 4 methods agree"}, "structures_in_r²SCAN+rVV10": {"surface_cell_ang": [[11.56, 0.0], [-1.57, 11.45]], "flat": {"shape": "a line", "raised_atoms": 0, "distances_between_neighbours_ang": [2.75], "each_atom's_nearest_in_the_slab_ang": ["N 2.38", "N 2.38"], "heights_over_the_clean_slab's_highest_atom_but_H_ang": [1.22, 1.18], "largest_move_of_a_slab_atom_but_H_ang": 0.3, "bader_charge_e": -0.07, "atoms'_Hirshfeld_moments_muB": [0.0, 0.0], "moment_of_the_cell_muB": 0.0, "highest_filled_and_lowest_empty_level_on_the_mesh_from_the_vacuum_eV": [-3.87, -2.13], "binding_within_the_cluster_lifted_off_and_frozen_eV": 2.56, "binding_of_that_frozen_cluster_to_the_slab_eV": 1.62, "distance_to_its_periodic_image_ang": 9.6, "atoms_from_its_middle_ang": ["Sn 1.02 -0.92 0.02", "Sn -1.02 0.92 -0.02"], "nearest_slab_atoms_ang": ["N -2.48 -0.56 -1.18", "N -0.24 -2.55 -1.18", "H 0.34 -3.39 -0.96", "H -3.41 -0.17 -0.93", "H -2.41 -1.46 -0.73", "H -1.14 -2.71 -0.75", "H -1.03 2.79 -2.51", "H 0.95 1.04 -2.47", "H 2.98 -0.69 -2.48", "H -4.03 1.73 -0.67", "H 2.34 -3.90 -0.63"]}, "heaped": {"shape": "a line", "raised_atoms": 1, "distances_between_neighbours_ang": [2.87], "each_atom's_nearest_in_the_slab_ang": ["N 2.37, N 2.39", "H 3.08, H 3.09"], "heights_over_the_clean_slab's_highest_atom_but_H_ang": [1.14, 3.34], "largest_move_of_a_slab_atom_but_H_ang": 0.23, "bader_charge_e": -0.08, "atoms'_Hirshfeld_moments_muB": [0.2, 1.5], "moment_of_the_cell_muB": 2.0, "highest_filled_and_lowest_empty_level_on_the_mesh_from_the_vacuum_eV": [-4.09, -2.93], "binding_within_the_cluster_lifted_off_and_frozen_eV": 2.51, "binding_of_that_frozen_cluster_to_the_slab_eV": 1.08, "distance_to_its_periodic_image_ang": 10.6, "atoms_from_its_middle_ang": ["Sn -0.59 -0.71 -1.10", "Sn 0.59 0.71 1.10"], "nearest_slab_atoms_ang": ["N 1.48 -0.41 -2.22", "N -0.70 1.39 -2.23", "H 1.83 0.41 -1.72", "H 0.00 1.90 -1.69", "H -1.60 1.78 -1.94", "H 2.08 -1.19 -1.92", "H -2.07 -2.52 -3.51"]}}, "states_in_HSE06+D3(BJ)": {"flat": {"moment_of_the_cell_muB": 0.0, "highest_filled_and_lowest_empty_level_on_the_mesh_from_the_vacuum_eV": [-3.97, -1.91]}, "heaped": {"moment_of_the_cell_muB": 2.0, "highest_filled_and_lowest_empty_level_on_the_mesh_from_the_vacuum_eV": [-4.21, -2.77]}, "clean slab": {"band_edges_from_the_vacuum_on_a_2x2_mesh_through_Gamma_eV": [-5.44, -0.76]}, "D3's_part_of_heaped_less_flat_which_can_jump_with_coordination_eV": 0.33}, "lone_adatom": {"binding_against_the_free_atom_eV": {"r²SCAN+rVV10": 1.44, "PBEsol": 1.33, "rev-vdW-DF2": 1.33, "HSE06+D3(BJ)": 1.53}, "in_r²SCAN+rVV10": {"each_atom's_nearest_in_the_slab_ang": ["N 2.34"], "heights_over_the_clean_slab's_highest_atom_but_H_ang": [1.13], "largest_move_of_a_slab_atom_but_H_ang": 0.28, "bader_charge_e": -0.03, "atoms'_Hirshfeld_moments_muB": [1.6], "moment_of_the_cell_muB": 2.0, "highest_filled_and_lowest_empty_level_on_the_mesh_from_the_vacuum_eV": [-3.68, -1.89]}}, "free_atom's_unpaired_electrons": {"r²SCAN+rVV10": 2.0, "PBEsol": 2.0, "rev-vdW-DF2": 2.0, "HSE06+D3(BJ)": 2.0}, "clean_slab_in_r²SCAN+rVV10": {"band_edges_from_the_vacuum_on_a_2x2_mesh_through_Gamma_eV": [-4.8, -0.71]}, "notes_on_the_results": {"doubts": ["Under the lone adatom, a slab atom over 4.5 Å away moved by 1.2 Å, so its energy may include a change of the surface itself.", "Under the flat cluster, a slab atom over 4.5 Å away moved by 1.2 Å, so its energy may include a change of the surface itself.", "Under the heaped cluster, a slab atom over 4.5 Å away moved by 1.1 Å, so its energy may include a change of the surface itself.", "The program questioned the state or energy of the free atom in PBEsol (fractionally_occupied_shell) and the free atom in rev-vdW-DF2 (fractionally_occupied_shell)."]}, "run_times": ["relaxations with a learned potential, and not DFT, 6 runs (121 to 122 atoms): 1 to 36 s each on one shared H100.", "search for a cluster's structures on the learned potential PET-MAD-S v1.6.0, 2 runs (121 to 122 atoms): 1,139 to 1,218 s each on 8 vCPUs (AMD EPYC).", "search for a cluster's structures on the learned potential PET-OMat-S v1.0.0, 2 runs (121 to 122 atoms): 811 to 1,028 s each on 8 vCPUs (AMD EPYC, Intel Xeon).", "r²SCAN+rVV10 points of a first look at a cluster, in the DFT code, 12 runs (121 to 122 atoms): 11 to 13 s each on one H100.", "r²SCAN+rVV10 points of a first look at a cluster (first steps chosen on PET-MAD-S v1.6.0, corrected to them), in the DFT code, 7 runs (121 to 122 atoms): 20 to 34 s each on one H100.", "r²SCAN+rVV10 points of a first look at a cluster (first steps chosen on PET-OMat-S v1.0.0, corrected to them), in the DFT code, 5 runs (121 to 122 atoms): 18 to 22 s each on one H100.", "r²SCAN+rVV10 points that relax a cluster, in the DFT code, 9 runs (121 to 122 atoms): 9 to 32 s each on one H100.", "r²SCAN+rVV10 points that relax a cluster (first steps chosen on PET-OMat-S v1.0.0, corrected to them), in the DFT code, 2 runs (122 atoms): 27 to 37 s each on one H100.", "r²SCAN+rVV10 points that relax a cluster (first steps chosen on PET-MAD-S v1.6.0, corrected to them), in the DFT code (122 atoms): 17 s on one H100.", "r²SCAN+rVV10 points that relax a cluster, with the search for lower states, in the DFT code, 4 runs (121 to 122 atoms): 22 to 29 s each on one H100.", "r²SCAN+rVV10 points that relax a cluster, with the search for lower states (first steps chosen on PET-MAD-S v1.6.0, corrected to them), in the DFT code (122 atoms): 43 s on one H100.", "r²SCAN+rVV10 points that relax a cluster, with the search for lower states (first steps chosen on PET-OMat-S v1.0.0, corrected to them), in the DFT code (122 atoms): 40 s on one H100.", "PBEsol points that relax a cluster, with the search for lower states, in the DFT code, 2 runs (121 to 122 atoms): 24 to 26 s each on one H100.", "rev-vdW-DF2 points that relax a cluster, with the search for lower states, in the DFT code, 2 runs (121 to 122 atoms): 22 to 28 s each on one H100.", "HSE06+D3(BJ) single point of a cluster on its slab, with the search for lower states, in the DFT code, 3 runs (121 to 122 atoms): 44 to 47 s each on one H100.", "r²SCAN+rVV10 single points of a cluster lifted off its slab, with the search for lower states, in the DFT code, 2 runs (2 atoms): 9 to 10 s each on one H100.", "PBEsol points that relax a cluster, with the search for lower states (first steps chosen on PET-MAD-S v1.6.0, corrected to them), in the DFT code (122 atoms): 54 s on one H100.", "rev-vdW-DF2 points that relax a cluster, with the search for lower states (first steps chosen on PET-MAD-S v1.6.0, corrected to them), in the DFT code (122 atoms): 30 s on one H100.", "r²SCAN+rVV10 relaxation of a clean slab (120 atoms): 208 s on 16 vCPUs (Intel Xeon).", "test of whether clusters break a slab's bonds, on the learned potential PET-MAD-S v1.6.0 (124 atoms): 457 s on 4 vCPUs (AMD EPYC).", "test of whether clusters break a slab's bonds, on the learned potential PET-OMat-S v1.0.0 (124 atoms): 470 s on 4 vCPUs (AMD EPYC).", "drawing of a cluster's random starts, 14 runs (121 to 126 atoms): 2 to 4 s each on 4 vCPUs (AMD EPYC, Intel Xeon).", "PBEsol relaxation of a clean slab, 2 runs (120 atoms): 81 to 234 s each on 16 vCPUs (Intel Xeon).", "rev-vdW-DF2 relaxation of a clean slab, 2 runs (120 atoms): 147 to 148 s each on 16 vCPUs (AMD EPYC, Intel Xeon).", "r²SCAN+rVV10 single point of a clean slab, with the search for lower states, in the DFT code (120 atoms): 169 s on 16 vCPUs (Intel Xeon).", "r²SCAN+rVV10 states of a free atom in the DFT code (1 atoms): 259 s on 8 vCPUs (AMD EPYC).", "r²SCAN+rVV10 single point of a clean slab, for its band edges, in the DFT code (120 atoms): 8 s on one H200.", "PBEsol single point of a clean slab, with the search for lower states, in the DFT code (120 atoms): 57 s on 16 vCPUs (AMD EPYC).", "PBEsol states of a free atom in the DFT code (1 atoms): 78 s on 8 vCPUs (AMD EPYC).", "rev-vdW-DF2 single point of a clean slab, with the search for lower states, in the DFT code (120 atoms): 72 s on 16 vCPUs (AMD EPYC).", "rev-vdW-DF2 states of a free atom in the DFT code (1 atoms): 86 s on 8 vCPUs (AMD EPYC).", "HSE06+D3(BJ) single point of a clean slab, with the search for lower states, in the DFT code (120 atoms): 41 s on one H200.", "HSE06+D3(BJ) states of a free atom in the DFT code (1 atoms): 126 s on 8 vCPUs (AMD EPYC).", "HSE06+D3(BJ) single point of a clean slab, for its band edges, in the DFT code (120 atoms): 10 s on one H200."]}